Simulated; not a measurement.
{"series": "Paramagnetic pairs with S on a site of P in zinc-blende GaP, at the charge +1", "what_changes": "its partner (a small v is a vacancy)", "about": "These values are gathered from the members' own records, and the series may have further members that aren't given here. A pair of members is compared in the methods that have both. The methods disagree on it if two put it in opposite orders, each by more than any stated margin, and it's otherwise too close to tell if one is within that margin. Signs are counted likewise. A percentage is null where the mean size is within the margin. Agreement between methods doesn't show that they're right.", "quantities": [{"quantity": "the principal hyperfine coupling of ⁶⁹Ga, for the shell and along the axis where it's largest in HSE06, in MHz", "methods_and_checks": ["These are calculated by DFT in VASP, in HSE06, a dielectric-dependent PBE0, r²SCAN and PBEsol, all at HSE06's static structure, with no spin–orbit coupling. Even in the hybrids, a small isotropic part can be off by tens of per cent or more for that reason, as each record's tests on radicals show. Each cell has one k-point. For the same spin density a coupling goes as 1/S. Against measured couplings, HSE06's median error in size was 7% for nuclei other than transition-metal guests' own, which passed our check, and 39% for those, which missed it: d³ and d⁵ ions were too small, and the d⁷ and d⁸ ions of Co, Ni and Cu too large."], "members": [{"member": "H_i, S = 1/2", "note": "never the lowest charge", "HSE06": 1431.0, "DD-PBE0": 1350.0, "r²SCAN": 1364.0, "PBEsol": 1246.0}, {"member": "O_P, S = 1/2", "note": "never the lowest charge", "HSE06": 2818.0, "DD-PBE0": 2584.0, "r²SCAN": 2729.0, "PBEsol": 2236.0}, {"member": "S_P, S = 1/2", "note": "never the lowest charge", "HSE06": 3735.0, "DD-PBE0": 3383.0, "r²SCAN": 3483.0, "PBEsol": 2718.0}, {"member": "Te_P, S = 1/2", "note": "never the lowest charge. In PBEsol this coupling differs between the one k-point and a mesh by 10% of the larger.", "HSE06": 2108.0, "DD-PBE0": 1945.0, "r²SCAN": 1999.0, "PBEsol": 1601.0}], "agreement": {"margin": 1.0, "all methods": {"on_each_member's_sign": {"agree": 4, "disagree": 0}, "on_each_pair's_order": {"agree": 6, "disagree": 0}}, "DD-PBE0 against HSE06": {"on_each_member's_sign": {"agree": 4, "disagree": 0}, "on_each_pair's_order": {"agree": 6, "disagree": 0}, "mean_difference": -208.0, "mean_absolute_difference_as_percent_of_the_mean_size": 8.2, "mean_absolute_difference_in_changes_between_members_as_percent_of_their_mean_size": 11.6}, "r²SCAN against HSE06": {"on_each_member's_sign": {"agree": 4, "disagree": 0}, "on_each_pair's_order": {"agree": 6, "disagree": 0}, "mean_difference": -129.0, "mean_absolute_difference_as_percent_of_the_mean_size": 5.1, "mean_absolute_difference_in_changes_between_members_as_percent_of_their_mean_size": 7.5}, "PBEsol against HSE06": {"on_each_member's_sign": {"agree": 4, "disagree": 0}, "on_each_pair's_order": {"agree": 6, "disagree": 0}, "mean_difference": -573.0, "mean_absolute_difference_as_percent_of_the_mean_size": 22.7, "mean_absolute_difference_in_changes_between_members_as_percent_of_their_mean_size": 33.7}}}, {"quantity": "the principal hyperfine coupling of ³¹P, for the shell and along the axis where it's largest in HSE06, in MHz", "methods_and_checks": ["These are calculated by DFT in VASP, in HSE06, a dielectric-dependent PBE0, r²SCAN and PBEsol, all at HSE06's static structure, with no spin–orbit coupling. Even in the hybrids, a small isotropic part can be off by tens of per cent or more for that reason, as each record's tests on radicals show. Each cell has one k-point. For the same spin density a coupling goes as 1/S. Against measured couplings, HSE06's median error in size was 7% for nuclei other than transition-metal guests' own, which passed our check, and 39% for those, which missed it: d³ and d⁵ ions were too small, and the d⁷ and d⁸ ions of Co, Ni and Cu too large."], "members": [{"member": "H_i, S = 1/2", "note": "never the lowest charge", "HSE06": 101.0, "DD-PBE0": 116.0, "r²SCAN": 111.0}, {"member": "O_P, S = 1/2", "note": "never the lowest charge", "HSE06": 182.0, "DD-PBE0": 169.0, "r²SCAN": 188.0, "PBEsol": 151.0}, {"member": "S_P, S = 1/2", "note": "never the lowest charge. In PBEsol this coupling differs between the one k-point and a mesh by 12% of the larger.", "HSE06": 173.0, "DD-PBE0": 159.0, "r²SCAN": 157.0, "PBEsol": 123.0}, {"member": "Te_P, S = 1/2", "note": "never the lowest charge", "HSE06": 282.0, "DD-PBE0": 262.0, "r²SCAN": 276.0}]}]}